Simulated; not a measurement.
{"property": "structure and energy of a dislocation's core", "host": "AlSb", "host_structure": "zinc-blende", "dislocation": "Frank partial of vacancy type", "burgers_vector": "1/3⟨111⟩, 3.57 Å long", "line": "⟨110⟩", "fault_plane": "{111}", "form": "Al core: 5/7 ring, with every atom fourfold; Sb core: another bonding, which relaxed from the start '5/7 ring, with every atom fourfold' (rings as seen along the line)", "series": "The Frank partial of vacancy type by host and by form, and the dislocations of AlSb.", "cell": "A periodic cell of 308 atoms, 8.7 Å long along the line, has two straight dislocations of opposite sign, joined by a ribbon of intrinsic stacking fault. Each lies 19 Å from the nearest other, and the cell was strained to cancel its mean stress, except along the line. The two cores are chemically unlike, and can carry opposite charges, which shifts each one's electrostatic potential.", "method": "Plane-wave PAW DFT, at 0 K, with no vibrations or spin–orbit coupling. Every run has a cutoff of 330 eV (the middle of its fade, and below the program's default for many elements), with the DFT code's larger frozen core for Sb, and Gaussian smearing of 0.01 eV. r²SCAN relaxed the structures, at its own lattice. The values in HSE06 and a dielectric-dependent r²SCAN hybrid (9.7% exact exchange, which is 1/ε∞ in r²SCAN) are single points on those. Each supercell's energy follows the DFT code's search for lower electronic states, magnetic ones included. Forces are under 0.005 eV/Å on a 1×1×2 k-mesh that is shifted by a quarter step. The final energies and bands are on Γ-centred meshes, of 1×1×6 in r²SCAN, and 1×1×4 in HSE06 and the dielectric-dependent r²SCAN hybrid.", "search": "Classical potentials, fitted to other crystals of this sort or to this one, relaxed 7346 starts from elasticity, some after heating. DFT relaxed 3 of their low or well-known forms. The learned potential PET-MAD then relaxed 480 random leaps from the lowest, and DFT relaxed 4 of its other forms. Only neutral, stoichiometric cells of this period were tried.", "definition": "Energies are for each Å of one dislocation, as the mean of the two. The excess is over the same atoms in the perfect crystal, and depends on this cell. The core's energy is that less the array's anisotropic elastic energy and the fault's, such that a lone dipole of width d along x has 2 E_core + 2 K ln(d/b) + γd. So it depends on the choice of b as the core's radius. The excess volume is the cell's over the crystal's for the same atoms, at the crystal's length along the line. Forms are compared by the core's energy, with r²SCAN's elastic and fault energies in every method.", "known_errors": "This kind of calculation missed its check against measurements. Only 4 of 11 HSE06 level depths were within a factor of 1.5 (median error 61%), and those of partials in CdTe, ZnSe and GaN, which charge each other in these cells, were 680–850% too deep. r²SCAN matched 9 of 11 imaged forms, no better than guessing, missing AlN's edge and GaN's mixed core. Two spacings in CdTe were 1% and 11% too wide. Energies and bond lengths are unchecked. For the lowest forms of 12 partials and Lomer dislocations, a cell with 1.8 times the atoms changed the core's energy by 0.005 eV/Å (2%) on average, and the array's HSE06 gap by 0.05 eV (5%). Split and metallic cores can change several times as much. In 19 random cases, twice as many leaps from another seed found a lower form twice, by up to 0.015 eV/Å (4%), and once missed the first search's, by 0.07 eV/Å (12%). In 58 tests of r²SCAN, PBEsol and RPBE on small cells, these settings gave forces within 0.5% of those at 600 eV with the default cores.", "excess_energy_eV_per_ang": {"r²SCAN": 0.92, "HSE06": 0.923, "dielectric-dependent r²SCAN hybrid": 0.953}, "agreement": "They span 0.033 eV/Å, or 4% of their mean size.", "in_r²SCAN": {"core_energy_eV_per_ang": 0.714, "elastic_energy_eV_per_ang": 0.182, "prefactor_K_eV_per_ang": 0.286, "fault_energy_mJ_per_m2": 28, "excess_volume_ang3_per_ang": -0.1, "crystal": {"lattice_ang": {"a": 6.18}, "stiffness_GPa": {"C11": 86, "C12": 40, "C44": 41}}}, "forms": {"energy_over_r²SCAN's_lowest_form_eV_per_ang": {"Al core: a bonding that the learned potential proposed, split or spread over 8 Å; Sb core: a bonding that the learned potential proposed, split or spread over 11 Å": {"r²SCAN": 0.0, "HSE06": 0.0, "dielectric-dependent r²SCAN hybrid": 0.0}, "Al core: 5/7 ring, with every atom fourfold; Sb core: another bonding, which relaxed from the start '5/7 ring, with every atom fourfold' (rings as seen along the line)": {"r²SCAN": 0.127, "HSE06": 0.14, "dielectric-dependent r²SCAN hybrid": 0.136}}, "agreement": "No method puts another form more than 0.005 eV/Å below r²SCAN's lowest.", "caution": "Some of these results are doubtful; see the notes after them.", "notes_on_the_results": {"caution": ["The forms' two cores ended from 24 to 27 Å apart along x. The elastic term makes up for that only roughly: one 60° core of Si differed by 0.06 eV/Å (18%) between 17 and 21 Å."]}}, "Kohn_Sham_levels": {"about": "In eV above the perfect crystal's valence edge, as the potential at the atoms farthest from the cores places it, and at the mesh's k-points. Each lowest_empty_level includes any fall that r²SCAN finds on a mesh with 3×3 points across the line, which catches valleys away from Γ. They include the shifts from the array's strain and its fault. Where has_gap is false, bands overlap or are partly filled. bands has up to four filled and four empty ones that reach into the gap (in a magnetic cell each is one spin's), each as its lowest and highest level, its filling, and at its end nearest mid-gap its shares within 2.3 bonds of the Al core and the Sb core (where an even spread gives 0.11).", "r²SCAN": {"crystal's_gap": 1.52, "highest_filled_level": 0.29, "lowest_empty_level": 0.5, "has_gap": true, "sum_of_the_moments'_sizes_muB": 0.58}, "HSE06": {"crystal's_gap": 1.79, "highest_filled_level": 0.32, "lowest_empty_level": 0.72, "has_gap": true, "sum_of_the_moments'_sizes_muB": 0.79, "bands": [[0.12, 0.21, 1.0, 0.03, 0.78], [0.13, 0.21, 1.0, 0.01, 0.8], [0.19, 0.25, 1.0, 0.81, 0.02], [0.2, 0.32, 1.0, 0.84, 0.01], [0.72, 1.23, 0.0, 0.86, 0.0], [0.81, 1.24, 0.0, 0.86, 0.0], [1.3, 1.64, 0.0, 0.03, 0.73], [1.3, 1.64, 0.0, 0.03, 0.73]]}, "dielectric-dependent r²SCAN hybrid": {"crystal's_gap": 1.92, "highest_filled_level": 0.26, "lowest_empty_level": 0.88, "has_gap": true, "sum_of_the_moments'_sizes_muB": 0.84}}, "structure_in_r²SCAN": {"about": "z is along the line, and y normal to {111}. The atoms nearest to a core are given as element, x, y and z in Å from its middle, and Löwdin charge in e (less the cell's mean). Atoms count as bonded within 1.2 times the crystal's bond, and like ones that share no unlike neighbour within 1.22 times their covalent radii's sum and 1.4 bonds (1.5 if both lack a neighbour). A core is named after the element of most of its oddly bonded atoms.", "cell_ang": [[23.97, -22.8, -2.45], [21.62, 22.8, 2.06], [0.0, 0.0, 8.74]], "Al core": {"period_ang": 4.37, "in_8.74_ang_of_line": {"rings_of_3_4_5_or_7_atoms": {"5": 4, "7": 6}, "atoms_without_their_four_usual_neighbours": {"Al bonded to 2 Al and 2 Sb": 4}}, "shortest_and_longest_bonds_ang": {"Al–Sb": [2.59, 2.87], "Al–Al": [2.67, 2.7]}, "least_and_greatest_bond_angle_deg": [78, 139], "least_and_greatest_Voronoi_volume_percent_over_the_crystal's": [-9.3, 9.0], "electron's_potential_energy_around_it_over_the_far_atoms'_eV": 0.03, "atoms": ["Al -0.54 -0.29 2.96 0.00", "Al -0.54 -0.29 7.36 -0.01", "Al -1.09 1.14 5.18 -0.03", "Al -1.12 1.15 0.79 -0.04", "Sb 1.64 -1.35 4.20 -0.05", "Sb 1.65 -1.35 8.57 -0.06", "Al 2.78 -0.12 2.04 0.07", "Al 2.78 -0.12 6.41 0.08", "Sb -2.20 -2.35 2.41 -0.09", "Sb -2.23 -2.34 6.80 -0.09", "Sb -3.67 0.81 4.67 -0.04", "Sb -3.69 0.82 0.33 -0.04", "Sb 2.72 2.74 6.64 -0.07", "Sb 2.72 2.74 2.27 -0.07", "Sb -0.99 3.74 4.69 -0.05", "Sb -0.99 3.75 0.32 -0.05", "Al -3.60 -1.78 4.60 0.06", "Al -3.63 -1.78 0.25 0.06", "Al 1.64 4.00 0.12 0.07", "Al 1.64 4.00 4.48 0.07", "Al 1.56 -4.15 4.35 0.09", "Al 1.57 -4.15 8.72 0.09", "Al -4.79 1.69 6.87 0.05"]}, "Sb core": {"period_ang": 8.74, "in_8.74_ang_of_line": {"rings_of_3_4_5_or_7_atoms": {"4": 2, "5": 4, "7": 9}, "atoms_without_their_four_usual_neighbours": {"Al bonded to 5 Sb": 2, "Sb bonded to 2 Al and 2 Sb": 2, "Sb bonded to 3 Al and 1 Sb": 2}}, "shortest_and_longest_bonds_ang": {"Al–Sb": [2.56, 3.13], "Sb–Sb": [2.8, 2.89]}, "least_and_greatest_bond_angle_deg": [77, 172], "least_and_greatest_Voronoi_volume_percent_over_the_crystal's": [-10.9, 12.6], "electron's_potential_energy_around_it_over_the_far_atoms'_eV": 0.01, "atoms": ["Al -0.85 -0.11 6.88 0.04", "Sb 0.85 0.43 0.26 0.08", "Al -1.09 0.35 2.32 0.06", "Sb 1.20 -0.39 3.71 0.10", "Sb 1.38 -1.86 6.14 -0.06", "Sb -2.31 -0.84 4.53 -0.07", "Sb -2.40 -1.02 0.18 -0.09", "Sb 1.92 -1.95 1.50 0.05", "Sb -0.88 3.00 6.56 -0.12", "Sb -1.04 3.18 2.23 -0.08", "Al 3.11 1.50 4.10 0.03", "Al 3.14 1.68 8.64 0.01", "Al -2.28 -3.67 4.35 0.07", "Al 4.05 -1.58 6.36 0.05", "Sb 4.29 0.99 6.39 -0.06", "Al -2.31 -3.78 8.73 0.08", "Al -2.24 3.95 8.70 0.06", "Al -2.27 4.00 4.45 0.06", "Sb 4.54 1.00 1.98 -0.05", "Al 4.49 -1.58 1.86 0.03", "Al 1.43 -4.54 6.20 0.05", "Al 1.47 -4.59 1.87 0.06", "Al 1.32 4.65 6.47 0.07", "Al -4.83 0.09 4.47 0.06", "Al -4.86 0.05 0.03 0.07", "Al 1.29 4.69 2.12 0.07", "Sb 2.70 4.09 4.26 -0.05", "Sb -1.14 -4.90 2.15 -0.07", "Sb 2.74 4.25 8.67 -0.06", "Sb -1.18 -4.94 6.50 -0.08"]}}, "run_times": ["r²SCAN relaxations of a clean dipole's atoms and cell, in the DFT code, 6 runs (308 to 312 atoms): 775 to 2,070 s each on 16 vCPUs (AMD EPYC).", "r²SCAN band edges of a clean dipole, in the DFT code, 2 runs (308 atoms): 70 to 101 s each on 16 vCPUs (AMD EPYC).", "r²SCAN band edges of a clean dipole, in the DFT code (308 atoms): 32 s on one H100.", "r²SCAN single point of a clean dipole, with a search for lower electronic states, in the DFT code (308 atoms): 72 s on one H200.", "HSE06 single point of a clean dipole, with a search for lower electronic states, in the DFT code (308 atoms): 90 s on one H100.", "dielectric-dependent r²SCAN hybrid single point of a clean dipole, with a search for lower electronic states, in the DFT code (308 atoms): 160 s on one H100.", "r²SCAN relaxations of the stacking fault alone, in the DFT code (12 atoms): 58 s on 8 vCPUs (AMD EPYC).", "a search for other forms of the cores, with the learned potential PET-MAD, 3 runs (308 to 312 atoms): 483 to 752 s each on 16 vCPUs (AMD EPYC).", "r²SCAN single point of the perfect supercell, with a search for lower electronic states, in the DFT code (336 atoms): 20 s on one H200.", "HSE06 single point of the perfect supercell, with a search for lower electronic states, in the DFT code (336 atoms): 30 s on one H100.", "dielectric-dependent r²SCAN hybrid single point of the perfect supercell, with a search for lower electronic states, in the DFT code (336 atoms): 42 s on one H200."]}